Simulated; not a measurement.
{"material": "amorphous Mg₅₀Si₄₀Ta₁₀ oxynitride with 35% N", "family": "silicate, aluminate and oxynitride glasses", "design": {"Al": 0, "Mg": 50, "Sr": 0, "La": 0, "Y": 0, "Sc": 0, "Ta": 10, "Ti": 0, "nitrogen": 35}, "nominal_atomic_percent": {"Mg": 21.56, "Si": 17.25, "Ta": 4.31, "O": 36.97, "N": 19.91}, "method": "One small cell of this glass, which a learned potential quenched from the melt. r²SCAN in the DFT code relaxed the atoms without spin, in a cell whose volume the potential had set, and HSE06 was run on the result. A gap lies between a cell's highest filled and lowest empty levels at Γ, so tail and defect states count. The formation energy is from the elements' crystals and O₂ and N₂ molecules, with no correction. The quench is many orders of magnitude faster than any real melt's, and the glass has no hydrogen or pores, so a deposited film may be denser or lighter. This composition may crystallise, unmix or lose nitrogen when it is really melted.", "check_against_measurements": "None of these values has been checked against measurements.", "atoms_in_the_cell": {"Mg": 17, "N": 15, "O": 30, "Si": 14, "Ta": 3}, "shows_crystalline_order": false, "formation_energy_ev_per_atom": -2.252, "r2scan_gap_ev": 3.304, "hse06_gap_ev": 4.109, "relaxation": {"converged": true, "steps": 23, "energy_change_ev": -0.991, "largest_force_left_ev_per_angstrom": 0.05}, "structure_from_the_learned_potential": {"cubic_cell_side_angstrom": 9.855, "positions_angstrom": {"Mg": [[5.482, 4.106, 5.023], [7.771, 5.95, 8.085], [3.069, 2.459, 0.795], [6.001, 0.651, 1.112], [4.024, 1.936, 3.627], [5.395, 4.029, 1.025], [0.572, 0.309, 1.605], [5.293, 1.144, 7.193], [0.36, 4.624, 1.248], [7.895, 2.413, 2.372], [8.515, 4.199, 4.918], [0.486, 7.487, 9.232], [2.973, 6.26, 1.279], [2.666, 2.617, 6.16], [2.633, 7.351, 6.514], [0.467, 7.259, 3.417], [7.61, 8.072, 4.689]], "N": [[5.214, 0.751, 5.024], [1.947, 8.468, 8.246], [6.727, 5.437, 3.903], [6.505, 3.929, 8.983], [3.586, 4.209, 9.565], [8.411, 7.21, 2.579], [4.593, 8.202, 6.38], [3.896, 5.805, 3.044], [5.761, 6.601, 8.584], [4.043, 7.888, 0.528], [7.917, 0.18, 5.409], [2.082, 1.514, 4.194], [6.059, 6.103, 1.524], [0.606, 3.896, 4.289], [1.607, 6.508, 5.028]], "O": [[4.886, 0.494, 9.061], [5.677, 7.939, 3.879], [9.68, 1.795, 2.588], [1.342, 5.958, 2.292], [4.639, 3.042, 6.973], [1.27, 5.651, 9.539], [3.364, 9.018, 3.988], [7.31, 7.346, 6.539], [6.923, 0.715, 2.894], [7.434, 1.837, 0.556], [4.757, 2.282, 1.796], [2.317, 0.612, 0.677], [9.433, 2.332, 6.4], [8.567, 6.711, 9.694], [2.426, 1.127, 7.516], [1.471, 3.768, 7.625], [0.905, 9.088, 3.183], [3.562, 3.692, 4.662], [3.15, 5.726, 7.575], [1.476, 9.23, 5.773], [8.837, 4.8, 6.869], [9.509, 8.869, 0.596], [9.636, 0.124, 7.621], [7.069, 2.752, 4.519], [9.147, 3.168, 8.917], [6.768, 8.507, 0.636], [7.348, 1.559, 7.745], [5.503, 5.519, 6.372], [8.341, 4.378, 1.912], [1.794, 3.289, 2.012]], "Si": [[6.826, 1.084, 4.469], [5.633, 7.287, 0.289], [8.555, 0.954, 6.722], [7.567, 5.716, 2.435], [2.299, 4.849, 8.605], [5.419, 6.375, 3.215], [7.572, 2.63, 9.045], [9.705, 3.575, 7.425], [5.749, 7.099, 6.92], [8.3, 7.885, 0.989], [1.033, 2.576, 3.344], [4.725, 8.957, 4.869], [1.377, 9.769, 7.304], [1.904, 9.705, 4.265]], "Ta": [[2.21, 5.12, 3.986], [3.307, 9.356, 9.389], [4.955, 4.58, 8.079]]}}, "structure_relaxed_by_dft": {"cubic_cell_side_angstrom": 9.855, "positions_angstrom": {"Mg": [[5.487, 4.124, 5.11], [7.737, 5.805, 8.142], [3.074, 2.37, 0.686], [5.903, 0.766, 1.075], [4.04, 1.986, 3.643], [4.558, 4.464, 1.569], [0.583, 0.258, 1.525], [5.31, 1.164, 7.174], [0.494, 4.716, 1.298], [7.917, 2.443, 2.21], [8.544, 4.1, 4.957], [0.486, 7.387, 9.2], [2.965, 7.479, 2.365], [2.745, 2.618, 6.187], [2.672, 7.23, 6.539], [0.387, 7.193, 3.455], [7.62, 8.019, 4.825]], "N": [[5.198, 0.747, 5.042], [1.924, 8.404, 8.169], [6.852, 5.44, 3.957], [6.668, 3.963, 8.775], [3.564, 4.101, 9.538], [8.436, 7.212, 2.547], [4.568, 8.225, 6.465], [3.98, 5.845, 3.176], [5.673, 6.611, 8.68], [4.065, 8.056, 0.671], [7.951, 0.182, 5.281], [2.104, 1.45, 4.012], [6.06, 6.138, 1.609], [0.577, 3.881, 4.129], [1.576, 6.445, 5.047]], "O": [[4.82, 0.592, 9.036], [5.758, 7.949, 4.004], [9.654, 1.675, 2.555], [1.49, 6.07, 2.318], [4.656, 3.043, 6.972], [1.082, 5.49, 9.407], [3.431, 8.884, 3.977], [7.281, 7.336, 6.651], [6.819, 0.87, 2.845], [7.404, 1.803, 0.446], [4.653, 2.421, 1.841], [2.296, 0.55, 0.551], [9.43, 2.35, 6.305], [8.528, 6.689, 9.684], [2.495, 0.992, 7.342], [1.538, 3.664, 7.57], [1.228, 8.871, 2.943], [3.552, 3.684, 4.673], [3.13, 5.674, 7.591], [1.405, 9.174, 5.608], [8.943, 4.796, 6.869], [9.515, 8.836, 0.529], [9.666, 0.11, 7.5], [7.008, 2.762, 4.637], [9.21, 3.001, 8.847], [6.766, 8.523, 0.647], [7.356, 1.504, 7.65], [5.437, 5.548, 6.439], [8.43, 4.401, 1.895], [1.755, 3.216, 1.868]], "Si": [[6.793, 1.119, 4.44], [5.609, 7.309, 0.376], [8.577, 0.944, 6.616], [7.604, 5.697, 2.417], [2.289, 4.794, 8.623], [5.528, 6.382, 3.334], [7.606, 2.59, 8.947], [9.765, 3.528, 7.408], [5.716, 7.1, 7.027], [8.294, 7.875, 0.946], [1.017, 2.532, 3.214], [4.764, 8.952, 4.953], [1.387, 9.68, 7.172], [1.966, 9.665, 4.157]], "Ta": [[2.177, 5.095, 3.993], [3.32, 9.324, 9.293], [4.982, 4.532, 8.155]]}}, "run_times": ["a learned potential's quench at 7 K/ps in LAMMPS, 4 melts to a run, 4 runs (399 atoms): 3,390 to 5,241 s each on 4 vCPUs (AMD EPYC, Intel Xeon).", "a learned potential's quench of 6 small cells in LAMMPS (79 atoms): 230 s on 4 vCPUs (AMD EPYC).", "r²SCAN relaxation, 5 runs (79 to 83 atoms): 44 to 113 s each on 16 vCPUs (AMD EPYC, Intel Xeon).", "r²SCAN single point, 5 runs (79 to 83 atoms): 7 to 19 s each on 16 vCPUs (AMD EPYC, Intel Xeon).", "HSE06 single point, 5 runs (79 to 83 atoms): 19 to 26 s each on 16 vCPUs (AMD EPYC, Intel Xeon)."]}